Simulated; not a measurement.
{"series": "Adsorption of CHx on a free monolayer of MoS₂", "what_changes": "the number of H", "about": "These values are gathered from the members' own records, and the series may have further members that aren't given here. A pair of members is compared in the methods that have both. The methods disagree on it if two put it in opposite orders, each by more than any stated margin, and it's otherwise too close to tell if one is within that margin. Signs are counted likewise. A percentage is null where the mean size is within the margin. Agreement between methods doesn't show that they're right.", "quantities": [{"quantity": "adsorption energy, in eV", "methods_and_checks": ["Plane-wave PAW DFT, with one adsorbate in a periodic slab's cell. A learned potential proposed the poses, r²SCAN+rVV10 relaxed the best, and the other functionals took its lowest structure, which they relaxed again on metals and left as it was elsewhere, so another form may be lower in them. Each value is for the lowest structure found in which the adsorbate stays whole, counted from the clean slab and the free adsorbate, and is negative for binding. A member that reacted in every start, or in effect in its lowest structure, is missing. Reactions weren't searched for and no barrier was calculated, so a member with no remark on a lower product may be only metastable too. Members can also differ in their cell, as each one's coverage shows, and unlike surfaces in their slab's thickness and in how fully they're ended."], "members": [{"member": "CH2", "note": "0.7 per nm²; C bonded to the surface's S at 1.64 Å; its class is unchecked against measurements", "r²SCAN+rVV10": -1.78, "rev-vdW-DF2": -2.06, "RPBE-D3": -1.92, "HSE06-D3": -1.96, "ωB97M-V": -1.75}, {"member": "CH3", "note": "0.7 per nm²; C bonded to the surface's S at 1.79 Å; its class is unchecked against measurements; its own record has a doubt", "r²SCAN+rVV10": -0.23, "rev-vdW-DF2": -0.33, "RPBE-D3": -0.22, "HSE06-D3": -0.57}, {"member": "CH4", "note": "0.7 per nm²; no bond to the surface; its class is unchecked against measurements", "r²SCAN+rVV10": -0.12, "rev-vdW-DF2": -0.12, "RPBE-D3": -0.15, "HSE06-D3": -0.17, "ωB97M-V": -0.14}], "agreement": {"margin": 0.05, "all methods": {"on_each_member's_sign": {"agree": 3, "disagree": 0}, "on_each_pair's_order": {"agree": 3, "disagree": 0}}, "rev-vdW-DF2 against r²SCAN+rVV10": {"on_each_member's_sign": {"agree": 3, "disagree": 0}, "on_each_pair's_order": {"agree": 3, "disagree": 0}, "mean_difference": -0.127, "mean_absolute_difference_as_percent_of_the_mean_size": 17.8, "mean_absolute_difference_in_changes_between_members_as_percent_of_their_mean_size": 16.9}, "RPBE-D3 against r²SCAN+rVV10": {"on_each_member's_sign": {"agree": 3, "disagree": 0}, "on_each_pair's_order": {"agree": 3, "disagree": 0}, "mean_difference": -0.0533, "mean_absolute_difference_as_percent_of_the_mean_size": 8.5, "mean_absolute_difference_in_changes_between_members_as_percent_of_their_mean_size": 9.0}, "HSE06-D3 against r²SCAN+rVV10": {"on_each_member's_sign": {"agree": 3, "disagree": 0}, "on_each_pair's_order": {"agree": 3, "disagree": 0}, "mean_difference": -0.19, "mean_absolute_difference_as_percent_of_the_mean_size": 26.8, "mean_absolute_difference_in_changes_between_members_as_percent_of_their_mean_size": 17.5}, "ωB97M-V against r²SCAN+rVV10": {"on_each_member's_sign": {"agree": 2, "disagree": 0}, "on_each_pair's_order": {"agree": 1, "disagree": 0}, "mean_difference": 0.005, "mean_absolute_difference_as_percent_of_the_mean_size": 2.6, "mean_absolute_difference_in_changes_between_members_as_percent_of_their_mean_size": 3.0}}}]}